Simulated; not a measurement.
{"property": "local vibrational modes of a defect", "host": "β-Si₃N₄", "formula": "Si3N4", "defect": "Mg on a site of Si paired with a vacancy of N", "symbol": "Mg_Si–v_N", "charge": "+1", "space_group_of_the_host": "P6_3/m", "series": ["Local modes of Mg on a site of Si paired with another defect, in β-Si₃N₄", "Local modes of Mg_Si–v_N in β-Si₃N₄, by charge", "Local modes of Mg_Si–v_N(+1) across hosts"], "method": "Every value is calculated by DFT, and not measured, in the plane-wave PAW program VASP 6.6.1, and is in the meta-GGA r²SCAN unless it's under another method's name. The cell has 84 sites, on the lattice of r²SCAN in our DFT code, with one mean-value k-point, a cutoff of 500 eV and the PAW files Mg, N_GW_new and Si. Its charge has a uniform background, and its forces no correction for that. Each run began with a rough one in PBEsol, from neutral atoms, whose mismatch in charge can set off a BRMIX warning there. The form and spin that it starts from were the lowest at this charge in HSE06, in a search of many sites, shapes and spins in our DFT code, on an earlier build, in which this charge is stable for some Fermi levels. That leaves out states whose carrier spreads into the host's bands. Such a search misses a lower form in about 4% of cases. r²SCAN relaxed that start, and moved the light atom (Mg#1) by ±0.02 Å along three axes. The other force constants began as the perfect supercell's in r²SCAN, with guessed springs for new bonds. Those that a local mode needs were then calculated, by further moves along it, until at least 95% of it lay along calculated moves. That analysis is by our own code. To compare methods, the screened hybrid HSE06 and the GGAs PBEsol and RPBE were each set to relax the defect in that cell, and to move it there along the highest of those modes, up to three (only the highest of a degenerate set), allowing for a small change in their shape. All keep that one lattice. Each method's own would change its values. There is no dispersion term, spin–orbit coupling, temperature or zero-point expansion of the lattice.", "lab_check": "For modes of heavier atoms, r²SCAN passed a check against 45 measured lines in semiconductors, with none in an oxide. It found no mode for one. Its harmonic values of the rest were 2.0% off on average and 9% at worst, and its changes between defects in one host were 8% off, with the right sign in 269 of the 270 that were over 3%. HSE06 was about 2% off, and PBEsol and RPBE 3 to 4% too low. Over both H and heavier atoms, 45 isotope shifts were 4.6% off. Most of the measured lines were read in abstracts, reviews and tables, and no mode in a gap of the host's bands was among them.", "known_error": "In 95 defects in oxides, nitrides and other crystals with wide gaps, a cell of about twice this size changed local modes by 0.5% on average and 2.6% at most, but for one that relaxed otherwise. A 2×2×2 k-mesh changed those of about 120 defects by 0.2% on average and 3% at most. Harder PAW files at 950 eV changed 115 defects' modes by 0.5% on average and 7% at most. Moving every atom changed three defects' by at most 0.2%. A mode near a band's edge can count as local in one cell and not in another, and one can be missed if it's weakly localised, above all in a gap, or if it lies mostly on a displaced neighbour. Under 1,000 cm⁻¹ HSE06's values, which come from its forces, are now and then rough. ", "definitions": "A local mode here lies outside the perfect crystal's phonon bands (over 1% above their top, or in a gap and 2.5% clear of them), and has at least 30% of its kinetic energy on the light atoms and their neighbours. The defect's other atoms may have modes of their own, which are given apart, and only where they were calculated and lie over 2% above the bands. The point group is that of the atoms within about 3 Å of the defect, to 0.05 Å. Modes that it makes degenerate are given as one, at their mean, since the cell's shape and its k-points can split them, and can lower the point group too. Wavenumbers are harmonic unless they're called anharmonic, and are for each element's commonest isotope. Whether a mode shows in infrared absorption or Raman scattering isn't calculated. A light atom's force constants and own wavenumbers are with every other atom held, along its three principal axes, and aren't lines of a spectrum. Its quartiles are those of the wavenumbers among which its kinetic energy along that axis is shared once all atoms move. Inside the host's bands these are rough, since they rest mostly on the perfect crystal's force constants, and are no sharp lines. A small v is a vacancy.", "structure_in_r²SCAN": {"shape": "One Mg lies on a 4-fold site of Si, with 3 N at 1.91 to 1.92 Å. A 3-fold site of N is empty, 1.77 Å from the Mg.", "point_group": "Cs", "atoms_Å": {"Mg#1": "0.000 0.000 0.000", "N#2": "0.051 0.995 -1.626", "N#3": "0.070 0.996 1.629", "N#4": "-1.455 -1.248 0.001", "Si#5": "3.642 -0.127 0.000", "Si#6": "1.104 -3.556 -0.005"}, "largest_force_left_eV/Å": 0.009}, "electrons_in_r²SCAN": {"net_spin_μB": 0, "least_gap_within_one_spin_at_the_k_point_eV": 3.24, "energies_of_other_net_spins_above_it_unrelaxed_eV": {"2 μB": 3.24}}, "top_of_the_host's_phonon_bands_in_r²SCAN": "1121 cm⁻¹, from the force constants of a perfect cell of 168 sites. Those lack the long-range field of the longest longitudinal optical waves, which may lie higher, or in a gap. Without that field a gap among the optical bands can also close, and a mode in it then isn't listed.", "local_modes": [{"r²SCAN_wavenumber_cm⁻¹": 1203, "degeneracy": 1, "lies": "7% above the host's phonon bands", "motion": "It's mostly a motion of other atoms, with under a tenth of its kinetic energy on Mg#1.", "shares_of_its_kinetic_energy": {"N#3": 0.38, "N#2": 0.34}, "moves_for_a_longest_of_1": {"N#2": "-0.05 0.83 0.45", "N#3": "-0.05 0.88 -0.47", "Si#5": "0.02 -0.06 0.04"}, "by_method_cm⁻¹": {"r²SCAN": 1203, "HSE06": 1207, "PBEsol": 1181, "RPBE": 1190, "r²SCAN with harder PAW files at 950 eV": 1209}, "methods'_range_as_%_of_their_mean": 2.2}, {"r²SCAN_wavenumber_cm⁻¹": 1186, "degeneracy": 1, "lies": "6% above the host's phonon bands, but so near them that the longest longitudinal optical waves, which the cell lacks, may reach it", "motion": "It's mostly a motion of other atoms, with under a tenth of its kinetic energy on Mg#1.", "shares_of_its_kinetic_energy": {"N#2": 0.35, "N#3": 0.32, "N#4": 0.03}, "moves_for_a_longest_of_1": {"N#2": "0.05 -0.89 -0.45", "N#3": "-0.05 0.85 -0.43", "N#4": "0.01 0.00 -0.28", "Si#5": "-0.01 0.03 0.04", "Si#6": "0.01 0.00 0.08"}, "by_method_cm⁻¹": {"r²SCAN": 1186, "HSE06": 1192, "PBEsol": 1167, "RPBE": 1175, "r²SCAN with harder PAW files at 950 eV": 1191}, "methods'_range_as_%_of_their_mean": 2.1}], "light_atoms_in_r²SCAN": [{"atom": "Mg#1", "neighbours_Å": {"N#2": 1.907, "N#3": 1.91, "N#4": 1.917}, "principal_axes": [{"axis": "0.00 -0.01 1.00", "force_constant_eV/Å²": 23.8, "own_wavenumber_cm⁻¹": 519, "quartiles_cm⁻¹": [270, 430, 660]}, {"axis": "0.53 0.85 0.01", "force_constant_eV/Å²": 19.8, "own_wavenumber_cm⁻¹": 474, "quartiles_cm⁻¹": [240, 360, 600]}, {"axis": "0.85 -0.53 -0.01", "force_constant_eV/Å²": 3.65, "own_wavenumber_cm⁻¹": 203, "quartiles_cm⁻¹": [130, 130, 130]}]}], "bonds_by_method_Å": {"mean from Mg#1 to N#2, N#3 and N#4": {"r²SCAN": 1.911, "HSE06": 1.908, "PBEsol": 1.928, "RPBE": 1.935, "r²SCAN with harder PAW files at 950 eV": 1.912}}, "host_crystal": {"primitive_cell_Å": ["0.0000 0.0000 -2.9061", "3.8027 -6.5865 0.0000", "-7.6055 0.0000 0.0000"], "supercell_matrices": {"84 sites": [[2, 1, 0], [2, -1, -1], [-2, 0, -1]]}}, "run_times": ["r²SCAN relaxation, force constants and local modes, in VASP, in the small cell (83 atoms): 3,380 s on 16 vCPUs (AMD EPYC).", "HSE06 relaxation and displacements, in VASP, in the small cell (83 atoms): 1,675 s on 16 vCPUs (AMD EPYC).", "PBEsol relaxation and displacements, in VASP, in the small cell (83 atoms): 322 s on 16 vCPUs (AMD EPYC).", "RPBE relaxation and displacements, in VASP, in the small cell (83 atoms): 361 s on 16 vCPUs (AMD EPYC).", "r²SCAN relaxation and displacements, in VASP, in the small cell, with harder PAW files at 950 eV (83 atoms): 3,585 s on 16 vCPUs (AMD EPYC).", "r²SCAN single point at another spin, in VASP, in the small cell (83 atoms): 133 s on 16 vCPUs (AMD EPYC)."]}